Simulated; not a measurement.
{"reaction": "Ga(C2H5)3 + CF3 → Ga(C2H4)(C2H5)2 + CHF3", "what": "Abstraction in the gas: CF3 takes H from C.", "about": "One reaction of two uncharged molecules in the gas. The first is a precursor for atomic layer or chemical vapour deposition, a fragment of one or the product of its earlier exchanges, and the other a co-reactant, etchant, by-product or radical that it may meet. Such reactions run where doses overlap, and are only analogues of those on a surface. The reaction was listed by rule, so the same pair may react faster in another way, and its molecules may never have been made. Each is taken as a monomer, though some, such as BH3 and many of Al's, dimerise. Formulas show which atoms are joined, and no multiple bonds.", "method": {"program": "PySCF 2.15.1, in Gaussian basis sets with density fitting. Elements beyond Kr have scalar-relativistic core potentials, and lighter ones no relativity.", "search": "The learned potential OrbMol-v2 searched each molecule's shapes, conformers and spins. It sought the path from random guesses with the bonds half made, and by drawing the free molecules together, and followed each saddle down on both sides. Isomers of one complex are taken to interconvert freely.", "structures": "The lowest few forms of each molecule and the lowest path's saddles were relaxed in ωB97X-D3(BJ), in def2-TZVP with def2-SVP on C and H. So were that path's intermediates, and the reactants' complex and the deepest one where the potential binds them by over 34 kJ/mol, in one whole spin. That functional also gave the harmonic vibrations (by finite differences), the dipoles, the Mayer bond orders and the Hirshfeld charges, whose free atoms are spherical, spin-restricted Hartree–Fock ones.", "energies": "Single points on those structures in def2-TZVPD, with no counterpoise correction. ωB97M-V is the main method, and each molecule has the spin that is lowest in it. Open shells are unrestricted, and so is a singlet saddle, pair's complex or molecule with a partly filled d shell, where ωB97X-D3(BJ) finds that lower. Those states were tested for stability only in that functional, from which the others start. The d⁰ molecules of Cr, Ru and Os were tested too, unless a doubt says otherwise, but are taken as open shells only where all four functionals prefer that by 8 kJ/mol or more, since exact exchange favours it. Other singlet molecules are restricted and untested. r²SCAN has no exact exchange, and usually puts barriers too low. Spin–orbit coupling is left out, but for the levels of free O, OH and halogen atoms, which are from separate first-order PBE0 runs in our DFT code.", "thermal_terms": "Ideal gases at 1 bar, of rigid rotors with unscaled harmonic vibrations, each in one conformer. The entropy of modes under about 100 cm⁻¹ is damped by Grimme's formula. All the methods share these terms.", "rates": "Transition-state theory from the free reactants over each saddle, with Eckart's tunnelling. That is in series with their meeting, as hard spheres 5 Å across, and with the products' parting, by detailed balance with such a meeting (or for a single product, with its falling apart at kT/h). They're forward rates, in the limit of high pressure, with any complex in a steady state. An error of 10 kJ/mol changes one eightfold at 300 °C. The shared entropies' error can be tenfold too, and isn't in the spread."}, "known_errors": ["Against measurements on small molecules, ωB97M-V missed three of our five marks. Its reaction enthalpies are off by 7 kJ/mol on average (8%) in 27 cases with no transition metal, which passed, and by 20 (24%) in 14 with one, which missed. Its 16 rates of abstraction are off threefold on average, which passed. Its 12 other rates are off twentyfold, and their changes between like cases by 106%, which missed. The worst are its only two of transition metals: Ti(NMe2)4 with NH3 is ten million times too slow, for no known reason, and Fe(CO)4 with H2, which changes spin, 20,000 times too fast. Its 20 activation energies are off by 7 kJ/mol (42%), which missed. In that order CCSD(T), which lacks that Ti case, is off by 6%, 16%, elevenfold, eightfold and 21%. Four more cases have no calculated rate. Nearly all the rates are of silanes and germanes, and none is of Mo, W, Ru, Rh or Ir, nor of an exchange between centres, a silylation, an addition to an oxo or a transfer of O.", "In 47 random cases with a rate, most of them small, a separate search from other random starts gave one over ten times higher in 1 (2%), by 300,000 times, and over ten times lower in 2.", "DFT refines only the potential's lowest saddle for a stage, unless that fails. "], "molecules": {"Ga(C2H5)3": {"spin": "singlet", "reacting_bonds": ["C–H 1.10 Å, order 0.97"], "charges_e": ["Ga +0.50", "C -0.13"], "dipole_D": 0.0, "symmetry_number": 3}, "CF3": {"spin": "doublet", "dipole_D": 0.29, "symmetry_number": 3}, "Ga(C2H4)(C2H5)2": {"spin": "doublet", "charges_e": ["Ga +0.42"], "dipole_D": 0.23, "symmetry_number": 1}, "CHF3": {"spin": "singlet", "reacting_bonds": ["C–H 1.10 Å, order 0.99"], "charges_e": ["C +0.21"], "dipole_D": 1.66, "symmetry_number": 3}}, "reaction_enthalpy_at_298_K_kJ_mol": {"ωB97M-V": -73.0, "PW6B95-D3(BJ)": -73.6, "PBE0-D3(BJ)": -65.9, "r²SCAN-D4": -66.5, "range": "7.7 kJ/mol, 11% of their mean size", "signs": "agree"}, "of_which_zero_point_kJ_mol": 3.0, "reaction_entropy_at_298_K_J_mol_K": -7.2, "ωB97M-V_reaction_free_energy_at_1_bar_kJ_mol": {"100 °C": -70.8, "200 °C": -70.8, "300 °C": -71.0, "400 °C": -71.4}, "paths": [{"whole_spin": "doublet", "tries": 224, "path": "The lowest found. A lower one may exist.", "stages": [{"saddle_between": "the reactants' complex and the products' complex, by descents on the potential, whose saddle is like this one", "imaginary_mode_cm-1": "1475i", "enthalpy_over_the_free_reactants_at_298_K_kJ_mol": {"ωB97M-V": 15.1, "PW6B95-D3(BJ)": 15.2, "PBE0-D3(BJ)": 11.7, "r²SCAN-D4": 1.5, "range": "13.7 kJ/mol, 126% of their mean size", "signs": "too near zero to tell"}, "of_which_zero_point_kJ_mol": -10.3, "entropy_at_298_K_J_mol_K": -165.3, "parting": ["C–H 1.28 Å, order 0.64"], "forming": ["C–H 1.45 Å, order 0.41"], "charge_on_the_first_reactants_atoms_e": 0.0, "spin_on_them": 0.49, "structure_Å": "Ga 0.00 0.00 0.00; C -1.39 -1.36 -0.34; H -1.69 -1.79 0.63; H -0.95 -2.20 -0.91; C -2.62 -0.81 -1.07; H -2.36 -0.41 -2.06; H -3.40 -1.57 -1.23; H -3.09 0.02 -0.51; C 1.87 -0.63 0.31; H 2.58 0.21 0.18; H 1.93 -0.92 1.37; C 2.24 -1.80 -0.57; H 1.72 -2.74 -0.34; H 1.84 -1.54 -1.75; H 3.32 -1.98 -0.73; C -0.44 1.91 0.20; H -1.05 2.03 1.11; H -1.11 2.20 -0.64; C 0.78 2.84 0.24; H 1.39 2.75 -0.67; H 1.44 2.59 1.09; H 0.51 3.90 0.35; F 2.15 -0.57 -3.83; C 1.23 -0.97 -2.94; F 0.55 0.13 -2.52; F 0.37 -1.80 -3.53"}], "lowest_complexes_found": [{"what": "the reactants' complex", "enthalpy_over_the_free_reactants_at_298_K_kJ_mol": {"ωB97M-V": -12.6, "PW6B95-D3(BJ)": -10.6, "PBE0-D3(BJ)": -9.6, "r²SCAN-D4": -16.3, "range": "6.7 kJ/mol, 55% of their mean size", "signs": "agree"}, "entropy_at_298_K_J_mol_K": -145.7, "parting": ["C–H 1.10 Å, order 0.97"], "forming": ["C–H 3.21 Å, order 0.00"], "other_bonds_between_the_two": ["Ga–C 2.66 Å, order 0.14"], "charge_on_the_first_reactants_atoms_e": -0.14, "spin_on_them": 0.13}]}], "rates": {"°C": [100, 200, 300, 400], "log10_rate_constant_cm3_per_molecule_and_s": {"ωB97M-V": [-16.7, -16.3, -16.0, -15.7], "PW6B95-D3(BJ)": [-16.7, -16.3, -16.0, -15.7], "PBE0-D3(BJ)": [-16.3, -16.0, -15.7, -15.5], "r²SCAN-D4": [-15.2, -15.1, -15.0, -14.8], "range": [1.5, 1.2, 1.0, 0.9]}, "ωB97M-V_log10_chance_per_collision": [-7.2, -6.9, -6.6, -6.4], "ωB97M-V_limited_at_300_°C_by": "a saddle", "ωB97M-V_tunnelling_factor_at_the_highest_saddle": [3.3, 2.1, 1.7, 1.5]}, "run_times": ["search over shapes, conformers and spins, with the learned potential OrbMol-v2, 4 runs (4 to 22 atoms): 11 to 103 s each on 4 vCPUs (AMD EPYC, Intel Xeon).", "ωB97X-D3(BJ) relaxations and vibrations, and single points in four functionals, in PySCF, 2 runs (21 to 22 atoms): 920 to 1,628 s each on 8 vCPUs (AMD EPYC).", "ωB97X-D3(BJ) relaxations and vibrations, and single points in four functionals, in PySCF, 2 runs (4 to 5 atoms): 54 to 77 s each on 4 vCPUs (AMD EPYC).", "search for a reaction's path, with the learned potential OrbMol-v2, 2 runs (26 atoms): 534 to 771 s each on 16 vCPUs (AMD EPYC, Intel Xeon).", "ωB97X-D3(BJ) saddle search and vibrations, and single points in four functionals, in PySCF (26 atoms): 3,015 s on 16 vCPUs (AMD EPYC).", "ωB97X-D3(BJ) relaxation of a complex, its vibrations, and single points in four functionals, in PySCF (26 atoms): 3,938 s on 16 vCPUs (AMD EPYC)."]}